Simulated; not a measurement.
{"formula": "Sc2Rh4Ir2C", "space_group": "I4/mmm", "property": "plasma frequency and Fermi velocity", "method": {"name": "r²SCAN", "program": "The DFT code and BoltzTraP2 26.3.1", "known_error": "In our tests on 28 metals, its plasma frequencies missed the measured ones by 13% in the median and were mostly too high, most of all in the magnets Fe and FeSn, at 1.7 and 2.6 times the measured."}, "notes": ["BoltzTraP2 interpolated the bands from 405 irreducible k-points. The sums over the Fermi surface are at 300 K, without spin–orbit coupling. The plasma frequency is Drude's, unscreened. All electrons are taken to have one mean free path λ, which isn't calculated. Correlations that make electrons heavier are left out."], "values": {"plasma_frequency_eV": 5.04, "rms_fermi_velocity_1e5_m_per_s": 5.34, "resistivity_times_mean_free_path_1e-16_ohm_m2": 10.6, "lowest_plasma_frequency_eV": 4.96, "highest_plasma_frequency_eV": 5.19, "resistivity_times_mean_free_path_along_best_axis_1e-16_ohm_m2": 10.2, "resistivity_times_mean_free_path_along_worst_axis_1e-16_ohm_m2": 10.9}, "structure": {"cell": {"a": 5.633, "c": 7.923}, "sites": [["Sc", "4d", 0, 0.5, 0.25], ["Rh", "8h", 0.2568, 0.2568, 0], ["Ir", "4e", 0, 0, 0.2547], ["C", "2a", 0, 0, 0]], "relaxed_in": "r²SCAN", "starting_structure": "a guess, made by putting other elements into another crystal's structure, and relaxing or resizing it with learned potentials"}, "ground_state": {"method": "r²SCAN", "program": "dft", "energy_above_hull_meV_per_atom": 0, "magnetic_order": "none"}, "notes_on_the_results": {"notes": ["The plasma frequency is 4.96 eV in the ab plane and 5.19 along c, with a root mean square of 5.04. On their own k-mesh, these sums have 0.48 states per eV and atom at the Fermi level.", "The resistivity times λ is 10.9 × 10⁻¹⁶ Ω m² in the ab plane and 10.2 along c, with a harmonic mean of 10.6."]}, "run_times": {"this_property": ["r²SCAN single point with band energies, 2 runs (9 atoms, 7×7×7 k-mesh): 14 s (bands at 66 k-points) and 20 s (bands at 163 k-points) on 4 vCPUs (AMD EPYC).", "r²SCAN single point with band energies, 3 runs (9 atoms, 7×7×7 k-mesh): from 11 s (bands at 405 k-points) to 13 s (bands at 320 k-points) on 16 vCPUs (AMD EPYC), summing to 36 s.", "BoltzTraP2, band interpolation and Boltzmann transport, 3 runs (9 atoms, 9 bands): from 8 s (66 irreducible k-points) to 13 s (163 irreducible k-points) on 4 vCPUs (AMD EPYC), summing to 32 s.", "Together these used 14 vCPU-minutes."]}}